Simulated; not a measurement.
{"series": "Paramagnetic pairs with Ca on a site of Zr in monoclinic ZrO₂, at the charge +1", "what_changes": "its partner (a small v is a vacancy)", "about": "These values are gathered from the members' own records, and the series may have further members that aren't given here. A pair of members is compared in the methods that have both. The methods disagree on it if two put it in opposite orders, each by more than any stated margin, and it's otherwise too close to tell if one is within that margin. Signs are counted likewise. A percentage is null where the mean size is within the margin. Agreement between methods doesn't show that they're right.", "quantities": [{"quantity": "the principal hyperfine coupling of ¹⁷O, for the shell and along the axis where it's largest in HSE06, in MHz", "methods_and_checks": ["These are calculated by DFT in VASP, in HSE06, a dielectric-dependent PBE0, r²SCAN and PBEsol, all at HSE06's static structure, with no spin–orbit coupling. Even in the hybrids, a small isotropic part can be off by tens of per cent or more for that reason, as each record's tests on radicals show. Each cell has one k-point. For the same spin density a coupling goes as 1/S. Against measured couplings, HSE06's median error in size was 7% for nuclei other than transition-metal guests' own, which passed our check, and 39% for those, which missed it: d³ and d⁵ ions were too small, and the d⁷ and d⁸ ions of Co, Ni and Cu too large."], "members": [{"member": "N_O, S = 1", "note": "on site 2 of O's 2 kinds (3 Zr at a mean 2.09 Å in the crystal); a small coupling of Zr is rough", "HSE06": -62.9, "DD-PBE0": -59.5, "PBEsol": -43.1}, {"member": "v_O, S = 1/2", "note": "on site 2 of O's 2 kinds (3 Zr at a mean 2.09 Å in the crystal); a small coupling of Zr is rough; never the lowest charge", "HSE06": -291.0, "DD-PBE0": -282.0, "r²SCAN": -312.0, "PBEsol": -195.0}]}, {"quantity": "the principal hyperfine coupling of ⁹¹Zr, for the shell and along the axis where it's largest in HSE06, in MHz", "methods_and_checks": ["These are calculated by DFT in VASP, in HSE06, a dielectric-dependent PBE0, r²SCAN and PBEsol, all at HSE06's static structure, with no spin–orbit coupling. Even in the hybrids, a small isotropic part can be off by tens of per cent or more for that reason, as each record's tests on radicals show. Each cell has one k-point. For the same spin density a coupling goes as 1/S. Against measured couplings, HSE06's median error in size was 7% for nuclei other than transition-metal guests' own, which passed our check, and 39% for those, which missed it: d³ and d⁵ ions were too small, and the d⁷ and d⁸ ions of Co, Ni and Cu too large."], "members": [{"member": "N_O, S = 1", "note": "on site 2 of O's 2 kinds (3 Zr at a mean 2.09 Å in the crystal); a small coupling of Zr is rough", "HSE06": -21.9, "DD-PBE0": -21.9, "r²SCAN": -20.4, "PBEsol": -21.4}, {"member": "v_O, S = 1/2", "note": "on site 2 of O's 2 kinds (3 Zr at a mean 2.09 Å in the crystal); a small coupling of Zr is rough; never the lowest charge", "HSE06": 11.1, "DD-PBE0": 10.4, "r²SCAN": 10.1, "PBEsol": 7.17}], "agreement": {"margin": 1.0, "all methods": {"on_each_member's_sign": {"agree": 2, "disagree": 0}, "on_each_pair's_order": {"agree": 1, "disagree": 0}}, "DD-PBE0 against HSE06": {"on_each_member's_sign": {"agree": 2, "disagree": 0}, "on_each_pair's_order": {"agree": 1, "disagree": 0}, "mean_difference": -0.35, "mean_absolute_difference_as_percent_of_the_mean_size": 2.1, "mean_absolute_difference_in_changes_between_members_as_percent_of_their_mean_size": 2.1}, "r²SCAN against HSE06": {"on_each_member's_sign": {"agree": 2, "disagree": 0}, "on_each_pair's_order": {"agree": 1, "disagree": 0}, "mean_difference": 0.25, "mean_absolute_difference_as_percent_of_the_mean_size": 7.6, "mean_absolute_difference_in_changes_between_members_as_percent_of_their_mean_size": 7.6}, "PBEsol against HSE06": {"on_each_member's_sign": {"agree": 2, "disagree": 0}, "on_each_pair's_order": {"agree": 1, "disagree": 0}, "mean_difference": -1.71, "mean_absolute_difference_as_percent_of_the_mean_size": 13.4, "mean_absolute_difference_in_changes_between_members_as_percent_of_their_mean_size": 13.4}}}]}